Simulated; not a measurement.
{"formula": "Tl2Ag2TiSe4", "space_group": "C222", "property": "effective masses", "method": {"name": "r²SCAN+rVV10 without spin–orbit coupling or phonons, as the bare bands' conductivity masses, averaged over each edge's carriers at 300 K", "program": "The DFT code and BoltzTraP2 26.3.1", "known_error": "In our tests against HSE06 with spin–orbit coupling, r²SCAN's mean masses were 8% off for the electrons of 12 semiconductors and 13% off for the holes of nine, which were mostly too light."}, "notes": ["A carrier's mass is the harmonic mean over directions.", "The distance to the next band is the least at one k-point, among the states within 0.1 eV of the edge.", "Spin–orbit coupling on its heavy atoms can change the masses markedly.", "Values are capped at 50 mₑ. A heavier mass is only rough, and the interpolation's noise can make it far too light.", "Coordinates of k are in the reciprocal axes of the conventional cell.", "The remaining notes are on the crystal's structure and ground state.", "r²SCAN+rVV10 puts Cu's and Ag's filled d levels too high, so such a compound's gap is typically 0.6 to 1.1 eV too narrow, and can close.", "With spin–orbit coupling a gap in r²SCAN+rVV10 is usually too narrow, so it needn't be nearer the real one than the gap without."], "caution": "Some of these results are doubtful; see the notes after them.", "structure": {"cell": {"a": 6.028, "b": 13.364, "c": 6.006}, "sites": [["Tl", "4k", 0.25, 0.25, 0.2466], ["Ag", "2a", 0, 0, 0], ["Ag", "2c", 0.5, 0, 0.5], ["Ti", "2b", 0, 0.5, 0], ["Se", "8l", 0.2233, 0.3868, 0.7774]], "relaxed_in": "r²SCAN+rVV10", "starting_structure": "a guess, made by putting other elements into another crystal's structure, and relaxing or resizing it with learned potentials"}, "values": {"electron_mass_mₑ": 1.7, "electron_masses_by_direction_mₑ": {"along b": 1.2, "along a": 1.5, "along c": 4.1}, "electron_density_of_states_mass_mₑ": 2.7, "effective_density_of_conduction_states_at_300_K_per_cm3": 1.1e+20, "conduction_bottom_at": "zone-boundary point k = (0, 1, 0)", "distance_to_the_next_conduction_band_eV": 0.08, "hole_mass_mₑ": 0.59, "hole_masses_by_direction_mₑ": {"along a": 0.37, "along c": 0.41, "along b": "over 50"}, "hole_density_of_states_mass_mₑ": 1.7, "effective_density_of_valence_states_at_300_K_per_cm3": 5.7e+19, "valence_top_at": "near k = (0.5, 0, 0.5)", "distance_to_the_next_valence_band_eV": 0.27}, "ground_state": {"method": "r²SCAN+rVV10", "program": "dft", "energy_above_hull_meV_per_atom": 0, "magnetic_order": "none"}, "notes_on_the_results": {"notes": ["Holes, whose edge lies at a point near k = (0.5, 0, 0.5): 0.37 mₑ along a, 0.41 along c and 230 along b, with a harmonic mean of 0.59. Their density-of-states mass, with all bands and valleys, is 1.74 mₑ. At the edge's own wavevector, the next band lies 0.41 eV lower. Among the states within 0.1 eV of the edge, that vertical distance falls to about 0.27 eV.", "HSE06 puts the conduction bottom near k = (0, 0.67, 0), so the electrons' masses may differ from these."]}, "run_times": {"this_property": ["r²SCAN+rVV10 single point with band energies (9 atoms, 36 k-points, bands at 42 k-points): 39 s on 4 vCPUs (Intel Xeon).", "r²SCAN+rVV10 single point with band energies, 5 runs (9 atoms, 36 k-points): from 21 s (bands at 320 k-points) to 52 s (bands at 252 k-points) on 16 vCPUs, summing to 2.8 min.", "BoltzTraP2, band interpolation and Boltzmann transport (9 atoms, 6 bands, 761 irreducible k-points): 18 s on 4 vCPUs (AMD EPYC).", "Together these used 48 vCPU-minutes."]}}